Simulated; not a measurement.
{"material": "Pa-3 PtP₂(110) on F-43m TbNiSb(110)", "family": "junctions of semiconductors and insulators", "design": {"substrate": "TbNiSb", "film": "PtP2", "fit": 1}, "method": "One abrupt interface between two stoichiometric slabs in vacuum, at 0 K, with the film strained to the substrate. Indices are on the axes of each space group's standard setting. Each crystal was relaxed beforehand in r²SCAN+rVV10 in VASP. The learned potential PET-MAD ranked its faces and endings, and with D3 chose the arrangement, and but for magnetic metals and some other magnets set the film's thinning and inner displacements and each slab's far face, which DFT holds as they are. r²SCAN+rVV10 in our DFT code (PAW, 480 eV, dipole correction) relaxed up to 6 Å on each side of the interface, and the same atoms of each slab alone, for up to three pairs of endings. The values are those of the pair with the highest work of separation less the cost of its two cuts, which is the potential's less what the bare slabs gain in DFT. Band edges are those of the unstrained bulk crystals in HSE06, plus any spin–orbit shift from r²SCAN in VASP, lined up by the atoms' potentials in each slab's middle, and followed to the interface along any field there.", "check_against_measurements": {"summary": "The valence offsets were compared with published measurements on 103 pairs, whatever face was measured, and the conduction offsets on 40, many of them derived from measured gaps. They were 0.91 and 0.93 eV off (root mean square). Half of the valence offsets were within 0.38 eV, but 19 missed by over 1 eV, and the worst by 3.9 eV. Sorted afterwards, those with a face that is said to be made neutral by a partly filled plane, or with a warning of a field, did no better than predicting no change, and those with a gap of over 6 eV were about 1.2 eV off. The work and the dipole are unchecked. About a fifth of the library was added after this comparison: most of its magnets, ordered alloys and semimetals, every crystal of over 24 atoms, and those with Pr, Nd or a noble gas.", "properties": {"valence offset": {"bar": "missed, with a mean error in a change of 0.92 eV, against a bar of 0.35 and 1.76 for predicting no change", "least_change_taken_as_resolved": "0.95 eV"}, "conduction offset": {"bar": "missed, with a mean error in a change of 0.70 eV, against a bar of 0.35 and 1.42 for predicting no change", "least_change_taken_as_resolved": "0.95 eV"}}}, "known_limit": "Where our DFT code holds a lanthanide's 4f shell in the core, it uses pslibrary's PAW files with an added f projector. That projector was set by agreement with VASP, so a repeat in VASP isn't wholly independent.", "warnings": ["The 4f electrons of Tb are held in the core, as for a trivalent atom, by pslibrary's PAW files with an added f projector that was set by agreement with VASP.", "Nothing tests how far the two crystals would react in time, or whether this interface could be grown. Other faces, endings or oxygen contents can give very different values."], "caution": "Some of these results are doubtful; see the notes after them.", "substrate": {"formula": "TbNiSb", "space_group": "F-43m", "lattice_lengths_A": [6.316, 6.316, 6.316], "face": "(110)", "cells_in_the_ending": 1, "outer_planes_before_relaxing": "TbNiSb, TbNiSb at 2.2 Å", "on_the_relaxed_bare_face": "each element's outermost atom lies at a depth of 0.0 Å for Sb, 0.1 Å for Tb and 0.3 Å for Ni", "hse06_gap_eV": 0.45, "r2scan_rvv10_gap_without_spin_orbit_coupling_eV": 0.43, "spin_orbit_coupling_included": true, "bare_ionisation_energy_eV": 3.84, "bare_electron_affinity_eV": 3.4}, "film": {"formula": "PtP2", "space_group": "Pa-3", "lattice_lengths_A": [5.713, 5.713, 5.713], "face": "(110)", "cells_in_the_ending": 1, "outer_planes_before_relaxing": "P, Pt₂P₂ at 0.9 Å, P₂ at 1.9 Å, Pt₂P₂ at 2.9 Å (the cut goes through a plane of P₂, and leaves it partly filled, with P)", "on_the_relaxed_bare_face": "each element's outermost atom lies at a depth of 0.0 Å for P and 1.1 Å for Pt", "note": "The lattice lengths are the unstrained crystal's, and the bare levels the strained film's.", "hse06_gap_eV": 1.76, "r2scan_rvv10_gap_without_spin_orbit_coupling_eV": 1.41, "spin_orbit_coupling_included": true, "bare_ionisation_energy_eV": 5.81, "bare_electron_affinity_eV": 4.05}, "fit": "2 cells of PtP₂(110) on 3 of TbNiSb(110), with [1-10] along [1-1-2], in 84.6 Å² and 222 atoms; the film is strained by −4.3% and −4.3% in the plane and +3.1% along its normal", "values": {"valence_offset_eV": -0.59, "conduction_offset_eV": 0.72, "work_of_separation_J_per_m2": 2.26, "shortest_distance_across_A": 2.1, "interface_dipole_eV": 1.38, "alignment": "straddling (type I), with the lower conduction edge in TbNiSb and the higher valence edge in TbNiSb"}, "standard_errors": {}, "definitions": {"valence_offset_eV": "The film's valence edge less the substrate's.", "conduction_offset_eV": "The film's conduction edge less the substrate's.", "work_of_separation_J_per_m2": "The energy to part the interface into two relaxed slabs, with the film still strained.", "shortest_distance_across_A": "The shortest distance between an atom of the substrate and one of the film.", "interface_dipole_eV": "How far joining raises the film's levels against the substrate's, from where a common vacuum level puts them."}, "search": ["the learned potential PET-MAD, with D3's dispersion, relaxed 32 placings, and has a work of separation of 2.42 J/m² for this one", "TbNiSb ends, before relaxing and in one cell of its face, in TbNiSb, TbNiSb at 2.2 Å", "PtP₂ ends, before relaxing and in one cell of its face, in P, Pt₂P₂ at 0.9 Å, P₂ at 1.9 Å, Pt₂P₂ at 2.9 Å (the cut goes through a plane of P₂, and leaves it partly filled, with P)", "the potential has no spin, and was given Y in place of Tb"], "other_endings": [], "bonding": "shortest distance across 2.10 Å (P–Ni, the film's atom first); contacts within 1.17 times their covalent radii and 0.7 Å of both atoms' shortest: P–Ni 4.7 per nm² at 2.10–2.46 Å, Pt–Ni 3.5 per nm² at 2.62–2.75 Å, Pt–Sb 1.2 per nm² at 2.71 Å, Pt–Tb 3.5 per nm² at 2.78–3.13 Å, P–Sb 1.2 per nm² at 2.86 Å, P–Tb 4.7 per nm² at 2.88–3.08 Å", "structure": {"cell_A": [[4.466, 6.316, 0.0], [-8.932, 6.316, 0.0], [0.0, 0.0, 57.6]], "symbols": "Tb Ni Sb Tb Ni Sb Tb Ni Sb Tb Ni Sb Tb Ni Sb Tb Ni Sb Tb Ni Sb Tb Ni Sb Tb Ni Sb Tb Ni Sb Tb Ni Sb Tb Ni Sb Tb Ni Sb Tb Ni Sb Tb Ni Sb Tb Ni Sb Tb Ni Sb Tb Ni Sb Tb Ni Sb Tb Ni Sb Tb Ni Sb Tb Ni Sb Tb Ni Sb Tb Ni Sb Tb Ni Sb Tb Ni Sb Tb Ni Sb Tb Ni Sb Tb Ni Sb Tb Ni Sb P Pt Pt P P P P Pt Pt P P P P Pt Pt P P P P Pt Pt P P P P Pt Pt P P P P Pt Pt P P P P Pt Pt P P P P Pt Pt P P P P Pt Pt P P P P Pt Pt P P P P Pt Pt P P P P Pt Pt P P P P Pt Pt P P P P Pt Pt P P P P Pt Pt P P P P Pt Pt P P P P Pt Pt P P P P Pt Pt P P P P Pt Pt P P P P Pt Pt P P P P Pt Pt P P P P Pt Pt P P P", "substrate_atoms": 90, "positions_from_the_learned_potential_A": [[-2.24, 9.52, 6.65], [-4.47, 7.83, 6.84], [-2.23, 6.38, 6.59], [-4.47, 6.31, 8.89], [-2.23, 11.03, 8.89], [-4.47, 9.49, 8.87], [-2.23, 9.47, 11.12], [-4.47, 7.89, 11.12], [-2.23, 6.32, 11.12], [-4.47, 6.32, 13.35], [-6.7, 4.74, 13.35], [-4.47, 9.47, 13.35], [-2.23, 9.47, 15.59], [-4.47, 7.89, 15.59], [-2.23, 6.32, 15.59], [-4.47, 6.32, 17.82], [-6.7, 4.74, 17.82], [-4.47, 9.47, 17.82], [-2.23, 9.47, 20.05], [-4.47, 7.89, 20.05], [-2.23, 6.32, 20.05], [-4.47, 6.31, 22.26], [-2.23, 11.04, 22.28], [-4.42, 9.47, 22.28], [-2.22, 9.56, 24.63], [-4.44, 7.85, 24.53], [-2.28, 6.37, 24.47], [-4.5, 6.26, 26.96], [-2.17, 10.07, 27.71], [-4.64, 9.47, 26.6], [2.23, 3.2, 6.65], [-0.0, 1.51, 6.84], [-6.7, 6.38, 6.59], [-4.47, 12.63, 8.89], [2.23, 4.71, 8.89], [-0.0, 3.17, 8.87], [-6.7, 9.47, 11.12], [0.0, 1.58, 11.12], [-6.7, 6.32, 11.12], [0.0, 0.0, 13.35], [2.23, 4.74, 13.35], [0.0, 3.16, 13.35], [2.23, 3.16, 15.59], [0.0, 1.58, 15.59], [-6.7, 6.32, 15.59], [0.0, 0.0, 17.82], [2.23, 4.74, 17.82], [0.0, 3.16, 17.82], [-6.7, 9.47, 20.05], [0.0, 1.58, 20.05], [-6.7, 6.32, 20.05], [-8.93, 6.32, 22.29], [2.24, 4.76, 22.23], [-0.03, 3.16, 22.26], [-6.71, 9.44, 24.36], [-0.0, 1.53, 24.62], [-6.67, 6.35, 24.46], [-8.7, 6.15, 26.88], [2.19, 4.73, 26.49], [0.16, 3.11, 26.73], [-2.24, 3.2, 6.65], [-0.0, 7.83, 6.84], [2.23, 6.38, 6.59], [0.0, 6.31, 8.89], [-2.23, 4.71, 8.89], [-4.47, 3.17, 8.87], [-2.23, 3.16, 11.12], [0.0, 7.89, 11.12], [2.23, 6.32, 11.12], [0.0, 6.32, 13.35], [-2.23, 4.74, 13.35], [-0.0, 9.47, 13.35], [-2.23, 3.16, 15.59], [0.0, 7.89, 15.59], [2.23, 6.32, 15.59], [0.0, 6.32, 17.82], [-2.23, 4.74, 17.82], [-0.0, 9.47, 17.82], [-2.23, 3.16, 20.05], [0.0, 7.89, 20.05], [2.23, 6.32, 20.05], [0.0, 6.32, 22.27], [-2.24, 4.74, 22.29], [-0.0, 9.47, 22.3], [-2.21, 3.18, 24.56], [-0.01, 7.91, 24.48], [2.23, 6.33, 24.52], [-0.2, 6.24, 26.74], [-2.16, 4.2, 27.15], [0.09, 9.31, 26.73], [0.13, 0.35, 51.01], [0.24, 6.17, 49.94], [-2.3, 2.83, 49.96], [1.47, 4.23, 50.23], [3.51, 5.0, 49.96], [-0.4, 1.66, 49.28], [-5.94, 7.99, 49.09], [3.49, 6.12, 47.86], [1.28, 2.95, 48.11], [-7.66, 5.59, 47.89], [1.25, 6.62, 47.95], [-0.49, 4.18, 47.21], [2.84, 4.15, 46.82], [-2.07, 2.96, 45.9], [0.13, 6.08, 45.92], [-0.83, 1.01, 45.87], [1.15, 1.79, 45.94], [1.89, 4.86, 45.02], [-3.69, 11.18, 44.73], [1.26, 2.94, 43.84], [3.49, 6.1, 43.84], [-5.39, 8.74, 43.83], [-1.01, 3.46, 43.84], [1.74, 7.34, 42.94], [0.62, 1.02, 42.65], [0.14, 6.1, 41.75], [-2.09, 2.94, 41.75], [1.39, 4.13, 41.76], [3.37, 4.92, 41.75], [-0.34, 1.7, 40.86], [-5.92, 8.02, 40.57], [3.49, 6.1, 39.67], [1.26, 2.94, 39.67], [-7.63, 5.58, 39.67], [1.22, 6.61, 39.68], [-0.49, 4.18, 38.77], [2.86, 4.18, 38.49], [-2.09, 2.94, 37.59], [0.14, 6.1, 37.59], [-0.84, 0.97, 37.59], [1.13, 1.76, 37.59], [1.89, 4.86, 36.69], [-3.69, 11.18, 36.41], [1.26, 2.94, 35.51], [3.49, 6.1, 35.51], [-5.39, 8.74, 35.51], [-1.01, 3.46, 35.51], [1.74, 7.34, 34.61], [0.62, 1.02, 34.33], [0.14, 6.09, 33.47], [-2.08, 2.96, 33.44], [1.38, 4.11, 33.41], [3.37, 4.89, 33.45], [-0.32, 1.73, 32.53], [-5.94, 8.02, 32.2], [3.52, 6.09, 31.45], [1.24, 2.95, 31.26], [-7.62, 5.57, 31.32], [1.27, 6.63, 31.53], [-0.5, 4.22, 30.37], [2.94, 4.19, 30.1], [-2.2, 2.92, 29.38], [0.27, 6.2, 29.48], [-1.06, 0.93, 29.39], [0.99, 1.66, 29.05], [2.24, 5.48, 28.46], [-4.34, 3.5, 51.01], [-4.22, 9.33, 49.94], [-6.77, 5.98, 49.96], [-3.0, 7.39, 50.23], [-0.96, 8.16, 49.96], [-4.87, 4.82, 49.28], [-1.47, 4.83, 49.09], [-0.97, 9.28, 47.86], [-3.18, 6.1, 48.11], [-3.2, 2.43, 47.89], [-3.22, 9.78, 47.95], [-4.96, 7.33, 47.21], [-1.63, 7.31, 46.82], [-6.54, 6.12, 45.9], [-4.33, 9.24, 45.92], [-5.29, 4.17, 45.87], [-3.31, 4.95, 45.94], [-2.57, 8.02, 45.02], [0.78, 8.02, 44.73], [-3.21, 6.1, 43.84], [-0.97, 9.26, 43.84], [-0.93, 5.58, 43.83], [-5.48, 6.61, 43.84], [-2.72, 10.49, 42.94], [-3.84, 4.18, 42.65], [-4.32, 9.26, 41.75], [-6.56, 6.1, 41.75], [-3.08, 7.28, 41.76], [-1.1, 8.07, 41.75], [-4.8, 4.86, 40.86], [-1.45, 4.86, 40.57], [-0.97, 9.26, 39.67], [-3.21, 6.1, 39.67], [-3.16, 2.43, 39.67], [-3.25, 9.77, 39.68], [-4.96, 7.34, 38.77], [-1.61, 7.34, 38.49], [-6.56, 6.1, 37.59], [-4.32, 9.26, 37.59], [-5.31, 4.13, 37.59], [-3.33, 4.92, 37.59], [-2.57, 8.02, 36.69], [0.78, 8.02, 36.41], [-3.21, 6.1, 35.51], [-0.97, 9.26, 35.51], [-0.93, 5.58, 35.51], [-5.48, 6.61, 35.51], [-2.72, 10.49, 34.61], [-3.84, 4.18, 34.33], [-4.33, 9.24, 33.42], [-6.56, 6.1, 33.42], [-3.09, 7.27, 33.42], [-1.11, 8.06, 33.44], [-4.8, 4.88, 32.53], [-1.46, 4.87, 32.22], [-0.99, 9.26, 31.39], [-3.2, 6.11, 31.32], [-3.19, 2.43, 31.4], [-3.26, 9.75, 31.35], [-4.98, 7.32, 30.38], [-1.57, 7.35, 30.12], [-6.59, 6.12, 29.18], [-4.24, 9.2, 29.27], [-5.38, 4.2, 29.38], [-3.32, 4.91, 29.18], [-2.51, 7.95, 28.23]], "relaxed_positions_A": [[-2.24, 9.52, 6.65], [-4.47, 7.83, 6.84], [-2.23, 6.38, 6.59], [-4.47, 6.31, 8.89], [-2.23, 11.03, 8.89], [-4.47, 9.49, 8.87], [-2.23, 9.47, 11.12], [-4.47, 7.89, 11.12], [-2.23, 6.32, 11.12], [-4.47, 6.32, 13.35], [-6.7, 4.74, 13.35], [-4.47, 9.47, 13.35], [-2.23, 9.47, 15.59], [-4.47, 7.89, 15.59], [-2.23, 6.32, 15.59], [-4.47, 6.32, 17.82], [-6.7, 4.74, 17.82], [-4.47, 9.47, 17.82], [-2.23, 9.47, 20.05], [-4.47, 7.89, 20.05], [-2.23, 6.32, 20.05], [-4.47, 6.31, 22.26], [-2.24, 11.04, 22.26], [-4.43, 9.47, 22.28], [-2.24, 9.56, 24.59], [-4.44, 7.87, 24.54], [-2.29, 6.35, 24.48], [-4.5, 6.25, 26.96], [-2.18, 10.08, 27.75], [-4.63, 9.46, 26.64], [2.23, 3.2, 6.65], [-0.0, 1.51, 6.84], [-6.7, 6.38, 6.59], [-4.47, 12.63, 8.89], [2.23, 4.71, 8.89], [-0.0, 3.17, 8.87], [-6.7, 9.47, 11.12], [0.0, 1.58, 11.12], [-6.7, 6.32, 11.12], [0.0, 0.0, 13.35], [2.23, 4.74, 13.35], [0.0, 3.16, 13.35], [2.23, 3.16, 15.59], [0.0, 1.58, 15.59], [-6.7, 6.32, 15.59], [0.0, 0.0, 17.82], [2.23, 4.74, 17.82], [0.0, 3.16, 17.82], [-6.7, 9.47, 20.05], [0.0, 1.58, 20.05], [-6.7, 6.32, 20.05], [-8.93, 6.32, 22.29], [2.24, 4.75, 22.24], [-0.03, 3.16, 22.27], [-6.71, 9.44, 24.37], [-0.0, 1.55, 24.61], [-6.67, 6.35, 24.46], [-8.66, 6.15, 26.87], [2.23, 4.74, 26.51], [0.16, 3.11, 26.75], [-2.24, 3.2, 6.65], [-0.0, 7.83, 6.84], [2.23, 6.38, 6.59], [0.0, 6.31, 8.89], [-2.23, 4.71, 8.89], [-4.47, 3.17, 8.87], [-2.23, 3.16, 11.12], [0.0, 7.89, 11.12], [2.23, 6.32, 11.12], [0.0, 6.32, 13.35], [-2.23, 4.74, 13.35], [0.0, 9.47, 13.35], [-2.23, 3.16, 15.59], [0.0, 7.89, 15.59], [2.23, 6.32, 15.59], [0.0, 6.32, 17.82], [-2.23, 4.74, 17.82], [0.0, 9.47, 17.82], [-2.23, 3.16, 20.05], [0.0, 7.89, 20.05], [2.23, 6.32, 20.05], [0.0, 6.32, 22.28], [-2.24, 4.73, 22.3], [-0.01, 9.47, 22.3], [-2.21, 3.15, 24.55], [-0.03, 7.89, 24.48], [2.23, 6.32, 24.52], [-0.19, 6.2, 26.76], [-2.19, 4.17, 27.12], [0.03, 9.36, 26.64], [0.14, 0.35, 51.06], [0.25, 6.17, 49.98], [-2.29, 2.83, 50.0], [1.48, 4.24, 50.28], [3.52, 5.0, 50.0], [-0.4, 1.66, 49.33], [-5.93, 7.99, 49.14], [3.5, 6.12, 47.9], [1.29, 2.95, 48.16], [-7.66, 5.59, 47.93], [1.26, 6.63, 48.0], [-0.49, 4.18, 47.25], [2.85, 4.15, 46.87], [-2.07, 2.96, 45.95], [0.14, 6.09, 45.97], [-0.82, 1.01, 45.92], [1.16, 1.79, 45.98], [1.9, 4.86, 45.06], [-3.68, 11.18, 44.78], [1.27, 2.94, 43.88], [3.5, 6.1, 43.88], [-5.39, 8.74, 43.88], [-1.01, 3.46, 43.88], [1.75, 7.34, 42.98], [0.63, 1.02, 42.7], [0.15, 6.1, 41.8], [-2.08, 2.94, 41.8], [1.4, 4.13, 41.8], [3.37, 4.92, 41.79], [-0.33, 1.7, 40.9], [-5.91, 8.02, 40.61], [3.5, 6.1, 39.71], [1.27, 2.94, 39.72], [-7.62, 5.59, 39.71], [1.23, 6.62, 39.72], [-0.48, 4.18, 38.81], [2.87, 4.18, 38.53], [-2.08, 2.94, 37.63], [0.15, 6.1, 37.63], [-0.83, 0.97, 37.64], [1.14, 1.76, 37.63], [1.9, 4.86, 36.73], [-3.68, 11.18, 36.45], [1.27, 2.94, 35.55], [3.5, 6.1, 35.55], [-5.39, 8.74, 35.55], [-1.01, 3.46, 35.55], [1.75, 7.34, 34.65], [0.63, 1.02, 34.37], [0.15, 6.09, 33.5], [-2.07, 2.96, 33.47], [1.39, 4.11, 33.45], [3.38, 4.89, 33.49], [-0.31, 1.74, 32.57], [-5.93, 8.02, 32.23], [3.53, 6.1, 31.49], [1.25, 2.96, 31.29], [-7.62, 5.59, 31.35], [1.28, 6.62, 31.55], [-0.46, 4.25, 30.36], [2.95, 4.22, 30.11], [-2.17, 2.9, 29.41], [0.29, 6.25, 29.49], [-1.02, 0.92, 29.44], [1.0, 1.65, 29.06], [2.25, 5.52, 28.46], [-4.33, 3.51, 51.06], [-4.21, 9.33, 49.98], [-6.76, 5.99, 50.0], [-2.99, 7.39, 50.28], [-0.95, 8.16, 50.0], [-4.86, 4.82, 49.33], [-1.46, 4.83, 49.14], [-0.96, 9.28, 47.9], [-3.18, 6.11, 48.16], [-3.19, 2.43, 47.93], [-3.21, 9.78, 48.0], [-4.95, 7.34, 47.25], [-1.62, 7.31, 46.87], [-6.53, 6.12, 45.95], [-4.33, 9.24, 45.97], [-5.28, 4.17, 45.92], [-3.31, 4.95, 45.98], [-2.56, 8.02, 45.06], [0.79, 8.02, 44.78], [-3.2, 6.1, 43.88], [-0.97, 9.26, 43.88], [-0.92, 5.59, 43.88], [-5.47, 6.62, 43.88], [-2.72, 10.5, 42.98], [-3.83, 4.18, 42.7], [-4.31, 9.26, 41.8], [-6.55, 6.1, 41.8], [-3.07, 7.29, 41.8], [-1.09, 8.08, 41.79], [-4.8, 4.86, 40.9], [-1.45, 4.86, 40.61], [-0.96, 9.26, 39.71], [-3.2, 6.1, 39.72], [-3.15, 2.43, 39.71], [-3.24, 9.77, 39.72], [-4.95, 7.34, 38.81], [-1.6, 7.34, 38.53], [-6.55, 6.1, 37.63], [-4.31, 9.26, 37.63], [-5.3, 4.13, 37.64], [-3.33, 4.92, 37.63], [-2.56, 8.02, 36.73], [0.79, 8.02, 36.45], [-3.2, 6.1, 35.55], [-0.97, 9.26, 35.55], [-0.92, 5.59, 35.55], [-5.47, 6.62, 35.55], [-2.72, 10.5, 34.65], [-3.83, 4.18, 34.37], [-4.32, 9.24, 33.46], [-6.55, 6.1, 33.46], [-3.08, 7.26, 33.45], [-1.1, 8.06, 33.47], [-4.79, 4.87, 32.57], [-1.44, 4.87, 32.24], [-0.98, 9.26, 31.41], [-3.2, 6.1, 31.35], [-3.18, 2.42, 31.43], [-3.25, 9.77, 31.39], [-4.97, 7.31, 30.39], [-1.58, 7.36, 30.13], [-6.58, 6.09, 29.2], [-4.24, 9.2, 29.31], [-5.36, 4.19, 29.39], [-3.3, 4.89, 29.19], [-2.52, 7.94, 28.24]], "largest_force_eV_per_A": 0.021}, "notes_on_the_results": {"warnings": ["Alone, the slab of PtP₂ has states deep in its gap, as a face that isn't fully reconstructed does. Its bare levels, the dipole and the work may therefore be far from a real surface's, and so may the line-up where the crystals hardly bond.", "The joined cell has next to no gap in r²SCAN, so the offsets depend on how the states there are filled.", "The joined cell has rearranged, moving an atom of Ni in TbNiSb by 1.4 Å, and another search could end elsewhere."]}, "run_times": ["structure search with the learned potential PET-MAD and D3 (222 atoms): 578 s on 16 vCPUs (AMD EPYC).", "r²SCAN+rVV10 potentials and edges of a bulk crystal in our DFT code, 2 runs (3 to 12 atoms): 4 to 6 s each on 16 vCPUs (AMD EPYC).", "HSE06 band edges of a bulk crystal in our DFT code (3 atoms): 18 s on 16 vCPUs (AMD EPYC).", "HSE06 band edges of a bulk crystal in our DFT code (12 atoms): 7 s on 16 vCPUs (AMD EPYC).", "r²SCAN+rVV10 relaxation of a slab in our DFT code, 3 runs (90 to 222 atoms): 201 to 1,193 s each on 16 vCPUs (AMD EPYC).", "r²SCAN+rVV10 single point of a slab in our DFT code, 3 runs (90 to 222 atoms): 62 to 928 s each on 16 vCPUs (AMD EPYC, Intel Xeon)."]}